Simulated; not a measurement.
{"subject": "Segregation of H to the Σ3 (111)[1-10] symmetric tilt boundary of W (bcc)", "series": ["Guests at the Σ3 (111)[1-10] symmetric tilt boundary of W (bcc), in which the guest changes", "H at the grain boundaries of W (bcc), in which the boundary changes", "H at the Σ3 (111)[1-10] symmetric tilt boundary of bcc metals, in which the host changes"], "method": "Plane-wave PAW r²SCAN, at a cutoff of 510 eV, with no spin–orbit coupling, zero-point energy or entropy. The periodic cell has 120 sites and one guest for every 0.70 nm² of the boundary, 9.0 Å from its images. Its size is fixed, and its second boundary, whose atoms are held, is 14.1 Å away. The learned potential PET-MAD proposed forms at the boundary from 39 starts. r²SCAN relaxed 6 of those forms, mostly the likeliest to be lowest. The perfect crystal, in a cell of 128 sites, was searched likewise. The starts had the guest both on sites and in holes, and an atom that it replaces goes to the perfect crystal. A guest beside a vacancy wasn't tried, and a large one may lie lower there. Relaxations ran to 0.015 eV/Å, looser than the program's default, on 6 k-points with a Gaussian smearing of 0.25 eV. Each energy is a single point on 30 k-points, at a smearing of 0.15 eV, with a search for lower electronic states, extrapolated to no smearing. In those the program solves a few k-points and interpolates to the rest, which isn't its default, and the search's trials take a coarser mesh. The other cells' meshes are about as dense. The other methods are such single points on r²SCAN's lowest structures, scaled to their own volume of W: PBEsol (480 eV, lengths × 0.9952) and RPBE (480 eV, lengths × 1.0091). Neighbours are an element's atoms up to 1.25 times as far as its nearest. A segregation energy is a form's energy less that of the guest's lowest form in the perfect crystal, so a negative one means that the boundary binds it. Whether the guest would dissolve or precipitate isn't tested.", "known_errors": "In our tests on 14 cases in metals, twice the area moved the lowest segregation energy by 0.04 eV on average (6% of the mean size, and at most 0.20 eV), and the change in the work of separation by 0.05 eV on average (5% of the mean size, and at most 0.39 eV). Harder searches on other potentials found a form over 0.05 eV lower, in the bulk or at the boundary, in none of 40 random cases, and on the faces in 1 of 40.", "lab_check": "This sort missed its lab check, of segregation energies in metals. Differences between guests' enthalpies in one metal were off by 0.43 eV, or 139% of their measured size. The median of three of our higher-energy boundaries stood for a polycrystal. Ours is the lowest site's energy at 0 K, while a measurement is made hot, and averages over many sites.", "clean_boundary": {"method": "r²SCAN", "crystal": "bcc", "sigma": 3, "disorientation_deg": 60.0, "energy_J_m2": 2.584, "excess_volume_A": 0.36, "work_of_separation_J_m2": 5.09, "roomiest_hole_radius_A": 2.16, "roomiest_hole_radius_in_the_bulk_A": 1.77, "repeat_in_coincidence_cells": 1, "found_by": "A search of 3,312 trials on interatomic potentials, ranked by the learned PET-MAD, varied the grains' slide, the boundary's number of atoms and its repeat, at the crystal's composition. r²SCAN relaxed the lowest candidates, and this is the lowest of those that ended soundly, or the simplest that ties with it. Another form lies within 3% of its energy."}, "in_the_perfect_crystal": [{"form": "interstitial", "r²SCAN": {"nearest_site_of_the_clean_cell_A": 1.77, "guest_to_neighbours_A": {"W": [1.83, 1.83, 1.83, 1.83]}, "guest_Voronoi_volume_A3": 8.8, "largest_move_of_the_host_A": 0.06, "guest_Bader_charge_e": -0.59}}], "at_the_boundary": [{"form": "interstitial, on the plane", "such_places_per_nm2": 17.25, "r²SCAN": {"nearest_site_of_the_clean_cell_A": 1.97, "guest_to_neighbours_A": {"W": [2.0, 2.0, 2.08, 2.29, 2.3, 2.46]}, "guest_Voronoi_volume_A3": 11.2, "largest_move_of_the_host_A": 0.03, "guest_Bader_charge_e": -0.44, "segregation_energy_eV": -1.18}}, {"form": "interstitial, 1.3 Å from the plane", "such_places_per_nm2": 68.99, "r²SCAN": {"nearest_site_of_the_clean_cell_A": 1.69, "guest_to_neighbours_A": {"W": [1.84, 1.87, 1.9, 1.94]}, "guest_Voronoi_volume_A3": 10.2, "largest_move_of_the_host_A": 0.14, "guest_Bader_charge_e": -0.57, "segregation_energy_eV": -0.72}}, {"form": "interstitial, 2.5 Å from the plane", "such_places_per_nm2": 68.99, "r²SCAN": {"nearest_site_of_the_clean_cell_A": 1.7, "guest_to_neighbours_A": {"W": [1.81, 1.82, 1.83, 1.84]}, "guest_Voronoi_volume_A3": 8.8, "largest_move_of_the_host_A": 0.12, "guest_Bader_charge_e": -0.59, "segregation_energy_eV": -0.2}}, {"form": "interstitial, 3.3 Å from the plane", "such_places_per_nm2": 68.99, "r²SCAN": {"nearest_site_of_the_clean_cell_A": 1.69, "guest_to_neighbours_A": {"W": [1.81, 1.86, 1.86, 1.86]}, "guest_Voronoi_volume_A3": 8.8, "largest_move_of_the_host_A": 0.13, "guest_Bader_charge_e": -0.57, "segregation_energy_eV": -0.19}}, {"form": "interstitial, 4.2 Å from the plane", "such_places_per_nm2": 68.99, "r²SCAN": {"nearest_site_of_the_clean_cell_A": 1.74, "guest_to_neighbours_A": {"W": [1.83, 1.84, 1.84, 1.84]}, "guest_Voronoi_volume_A3": 8.8, "largest_move_of_the_host_A": 0.1, "guest_Bader_charge_e": -0.58, "segregation_energy_eV": -0.13}}, {"form": "in place of W, 1.3 Å from the plane (the tightest site)", "such_places_per_nm2": 11.5, "r²SCAN": {"site_without_the_guest": {"neighbours": "11 W at a mean 2.82 Å", "Voronoi_volume_A3": 16.0}, "guest_off_that_site_A": 1.24, "guest_to_neighbours_A": {"W": [1.94, 2.04, 2.2, 2.21]}, "guest_Voronoi_volume_A3": 12.2, "largest_move_of_the_host_A": 0.45, "guest_Bader_charge_e": -0.47, "segregation_energy_eV": 0.45}}], "lowest_form": {"segregation_energy_eV": {"r²SCAN": -1.18, "PBEsol": -1.21, "RPBE": -1.11}, "agreement": "The methods agree on the sign. In r²SCAN, PBEsol and RPBE the boundary binds the guest. They span 0.10 eV, or 8% of the largest."}, "cohesion": {"method": "The cell is parted at the weakest cut that was found for the clean boundary (others may be as weak) by 13 Å of vacuum, with a dipole correction, and relaxed. The change in the work of separation is the guest's energy on the faces less that in its lowest form at the boundary (Rice and Wang's measure), so a positive one strengthens it and a negative one embrittles it. This is ideal brittle parting, with no plasticity, and it matters only as far as the guest gathers there. r²SCAN relaxed 3 of the potential's forms on the faces.", "lab_check": "This sort passed its lab check, of the sign of a guest's effect on cohesion in metals. Most of those measurements are loose, and the size of the change is unchecked.", "with_the_guest_in_its_lowest_form_on_or_just_under_either_face": {"form": "added, 1.0 Å beyond the outermost plane of a face", "r²SCAN": {"guest_to_neighbours_A": {"W": [1.86, 1.95]}, "largest_move_of_the_host_A": 0.07, "guest_Bader_charge_e": -0.47, "change_in_work_function_eV": -0.05, "segregation_energy_eV": -1.69}, "change_in_work_of_separation_eV_per_guest": {"r²SCAN": -0.51, "PBEsol": -0.33, "RPBE": -0.49}, "at_this_coverage": {"r²SCAN": {"J_m2": -0.12, "percent_of_the_clean_work": -2.3}}, "agreement": "The methods agree on the sign. In r²SCAN, PBEsol and RPBE it lowers the work of separation of the boundary. They span 0.18 eV, or 35% of the largest."}, "with_the_guest_left_where_that_cut_finds_it": "the same form"}, "structure": {"about": "The lowest form at the boundary, relaxed in r²SCAN, in Å, from the guest outwards. The boundary is normal to z.", "cell": [[8.963, 0.0, 0.0], [4.482, 7.762, 0.0], [0.0, 0.0, 28.16]], "atoms": "H 0.00 0.00 0.00; W 1.24 -0.94 -1.25; W 1.24 -0.93 1.26; W 1.22 1.69 0.00; W -1.02 0.37 -2.02; W -1.02 0.37 2.03; W -1.02 -2.24 0.00; W -1.02 2.96 -1.24; W -1.02 2.96 1.25; W 1.23 1.66 -2.91; W 1.23 1.66 2.91; W -3.25 -0.92 -1.24; W -3.26 -0.92 1.25; W -3.25 1.66 0.00; W -1.01 -2.22 -2.90; W -1.02 -2.22 2.91; W 3.47 0.37 2.00; W 3.47 0.37 -1.99; W 1.23 -0.93 -3.87; W 1.23 -0.92 3.87; W 1.23 -3.52 -1.99; W 1.22 -3.51 2.00; W -3.26 1.66 -2.90; W -3.26 1.67 2.91; W 3.46 2.96 1.25; W 3.47 2.96 -1.24; W -1.01 0.37 -4.75; W -1.02 0.37 4.75; W -1.02 2.96 -3.86; W -1.02 2.96 3.87; W -3.26 -0.92 -3.86; W -3.26 -0.92 3.87; W -3.25 -3.51 -2.00; W -3.26 -3.51 2.00; W 3.47 0.37 -4.75; W 3.46 0.37 4.75; W -5.49 -2.22 0.00; W 3.47 2.96 -3.86; W 3.46 2.96 3.87; W 1.23 1.67 -5.66; W 1.22 1.67 5.66; W 1.23 -3.51 -4.75; W 1.22 -3.51 4.76; W -1.01 -2.21 -5.66; W -1.02 -2.21 5.66; W -5.50 -2.22 -2.90; W -5.50 -2.22 2.90; W -3.26 1.67 -5.66; W -3.26 1.67 5.66; W -3.25 -3.51 -4.75; W -3.26 -3.51 4.75; W 1.23 -0.92 -6.59; W 1.22 -0.92 6.59; W -1.01 2.96 -6.59; W -1.02 2.96 6.59; W -3.26 -0.92 -6.59; W -3.26 -0.92 6.59; W -1.01 0.37 -7.49; W -1.02 0.37 7.50; W 3.47 2.96 -6.59; W 3.46 2.96 6.59; W -5.50 -2.22 -5.66; W -5.50 -2.21 5.66; W 3.47 0.37 -7.49; W 3.46 0.37 7.50; W 1.23 -3.51 -7.49; W 1.22 -3.51 7.50; W 1.23 1.67 -8.42; W 1.22 1.67 8.43; W -1.02 -2.22 -8.42; W -1.02 -2.22 8.43; W -3.25 -3.51 -7.49; W -3.26 -3.51 7.50; W -3.26 1.67 -8.42; W -3.26 1.67 8.43; W 1.23 -0.92 -9.33; W 1.22 -0.92 9.34; W -1.02 2.96 -9.33; W -1.02 2.96 9.34; W -3.26 -0.92 -9.33; W -3.26 -0.92 9.34; W -1.02 0.37 -10.22; W -1.02 0.37 10.22; W -5.50 -2.22 -8.42; W -5.50 -2.22 8.43; W 3.47 2.96 -9.33; W 3.47 2.96 9.34; W 3.47 0.37 -10.22; W 3.47 0.37 10.22; W 1.23 -3.51 -10.22; W 1.22 -3.51 10.22; W -3.26 -3.51 -10.22; W -3.26 -3.51 10.22; W 1.23 1.67 -11.18; W 1.22 1.67 11.18; W -1.02 -2.21 -11.18; W -1.02 -2.21 11.18; W -3.26 1.67 -11.18; W -3.26 1.67 11.18; W 1.23 -0.92 -12.08; W 1.23 -0.92 12.08; W -1.02 2.96 -12.08; W -1.02 2.96 12.08; W -3.26 -0.92 -12.08; W -3.26 -0.92 12.08; W -5.50 -2.21 -11.18; W -5.50 -2.21 11.18; W -1.02 0.38 -12.83; W -1.02 0.38 12.84; W 3.47 2.96 -12.08; W 3.47 2.96 12.08; W 3.47 0.38 -12.83; W 3.47 0.38 12.84; W 1.23 -3.51 -12.83; W 1.23 -3.51 12.84; W -3.26 -3.51 -12.83; W -3.26 -3.51 12.84; W 1.22 1.67 -14.08; W -1.02 -2.21 -14.08; W -3.26 1.67 -14.08; W -5.50 -2.21 -14.08"}, "run_times": ["relaxations with the learned potential PET-MAD, which propose the guest's sites, 4 runs (120 to 128 atoms): 90 to 145 s each on 16 vCPUs (AMD EPYC, Intel Xeon).", "r²SCAN relaxation, 12 runs (120 to 129 atoms): 126 to 1,283 s each on 8 vCPUs (AMD EPYC, AMD EPYC 9755, Intel Xeon).", "r²SCAN single point, with a search for lower electronic states, in the DFT code, 2 runs (128 to 129 atoms): 486 to 522 s each on 16 vCPUs (AMD EPYC, Intel Xeon).", "PBEsol stresses of the perfect crystal, for its lattice, in the DFT code (1 atoms): 4 s on 16 vCPUs (AMD EPYC).", "PBEsol single point, with a search for lower electronic states, in the DFT code, 5 runs (120 to 129 atoms): 15 to 52 s each on one H100.", "PBEsol single point, with a search for lower electronic states, in the DFT code (128 atoms): 142 s on 16 vCPUs (Intel Xeon).", "RPBE stresses of the perfect crystal, for its lattice, in the DFT code (1 atoms): 5 s on 16 vCPUs (AMD EPYC).", "RPBE single point, with a search for lower electronic states, in the DFT code, 6 runs (120 to 129 atoms): 15 to 44 s each on one H100.", "r²SCAN single point, with a search for lower electronic states, in the DFT code (120 atoms): 55 s on one H200.", "r²SCAN single point, with a search for lower electronic states, in the DFT code, 8 runs (120 to 121 atoms): 47 to 73 s each on one H100.", "r²SCAN relaxation, 5 runs (119 to 121 atoms): 17 to 23 s each on one H100."]}